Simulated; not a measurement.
{"series": "On Co(0001) with an adatom, one Co atom takes 2 Cl and then 1 of a neutral base", "what_changes": "the ligand", "about": "These values are gathered from the members' own records, and the series may have further members that aren't given here. A pair of members is compared in the methods that have both. The methods disagree on it if two put it in opposite orders, each by more than any stated margin, and it's otherwise too close to tell if one is within that margin. Signs are counted likewise. A percentage is null where the mean size is within the margin. Agreement between methods doesn't show that they're right.", "quantities": [{"quantity": "the energy to take up the last ligand, in eV", "methods_and_checks": ["A model of a step in thermal atomic layer etching. Materials and reagents are varied systematically, so this pair needn't be a known or workable etch. Each value is the energy of its equation's right side less the left, so a large positive one is a very unfavourable step. What isn't in square brackets is a gas. Each gas is the one written molecule, though some would condense or form dimers, as those of Al and Ga do strongly. Plane-wave PAW DFT, with no zero-point terms. Learned potentials proposed the structures, r²SCAN+rVV10 converged them, and any other method is a single point on those. RPBE has no dispersion term, so can put a state that dispersion binds, as it does a large adsorbed molecule, far too high. This sort of step hasn't been checked against measurements on surfaces."], "members": [{"member": "CO", "note": "[Co with 2 Cl] + CO → [Co with 2 Cl and 1 CO]. No carbonyl was checked against measurements, and these methods may all bind CO far too strongly. The hybrids bind two CO to gaseous CoCl₂, NiCl₂ and CuCl 24 to 59% more weakly than r²SCAN+rVV10 does. By a learned potential, the surface with 2 Cl and 1 CO on its Co atom is metastable by about 0.2 eV.", "r²SCAN+rVV10": -1.7, "rev-vdW-DF2": -1.64, "RPBE": -0.98}, {"member": "NH₃", "note": "[Co with 2 Cl] + NH₃ → [Co with 2 Cl and 1 NH₃]. By a learned potential, the surface with 2 Cl and 1 NH₃ on its Co atom is metastable by about 0.5 eV.", "r²SCAN+rVV10": -1.27, "rev-vdW-DF2": -0.97, "RPBE": -0.54}, {"member": "PMe₃", "note": "[Co with 2 Cl] + PMe₃ → [Co with 2 Cl and 1 PMe₃]. PMe₃ is trimethylphosphine. By a learned potential, the surface with 2 Cl and 1 PMe₃ on its Co atom is metastable by about 2.5 eV.", "r²SCAN+rVV10": -2.05, "rev-vdW-DF2": -1.69, "RPBE": -0.91}, {"member": "TMEDA", "note": "[Co with 2 Cl] + TMEDA → [Co with 2 Cl and 1 TMEDA]. With 2 Cl and 1 TMEDA, a ligand is mainly bonded to a terrace atom. TMEDA is tetramethylethylenediamine. By a learned potential, the surface with 2 Cl and 1 TMEDA on its Co atom is metastable by about 0.9 eV. Its own record lists a doubt.", "r²SCAN+rVV10": -2.54, "rev-vdW-DF2": -1.97, "RPBE": -0.37}], "agreement": {"margin": 0.03, "rev-vdW-DF2 against r²SCAN+rVV10": {"on_each_member's_sign": {"agree": 4, "disagree": 0}, "on_each_pair's_order": {"agree": 6, "disagree": 0}, "mean_difference": 0.323, "mean_absolute_difference_as_percent_of_the_mean_size": 17.1, "mean_absolute_difference_in_changes_between_members_as_percent_of_their_mean_size": 38.2}, "RPBE against r²SCAN+rVV10": {"on_each_member's_sign": {"agree": 4, "disagree": 0}, "on_each_pair's_order": {"agree": 2, "disagree": 4}, "mean_difference": 1.19, "mean_absolute_difference_as_percent_of_the_mean_size": 63.0, "mean_absolute_difference_in_changes_between_members_as_percent_of_their_mean_size": 114.4}}}, {"quantity": "the energy for the atom to leave with its ligands, in eV", "methods_and_checks": ["A model of a step in thermal atomic layer etching. Materials and reagents are varied systematically, so this pair needn't be a known or workable etch. Each value is the energy of its equation's right side less the left, so a large positive one is a very unfavourable step. What isn't in square brackets is a gas. Each gas is the one written molecule, though some would condense or form dimers, as those of Al and Ga do strongly. Plane-wave PAW DFT, with no zero-point terms. Learned potentials proposed the structures, r²SCAN+rVV10 converged them, and any other method is a single point on those. RPBE has no dispersion term, so can put a state that dispersion binds, as it does a large adsorbed molecule, far too high. This sort of step hasn't been checked against measurements on surfaces."], "members": [{"member": "CO", "note": "[Co with 2 Cl and 1 CO] → [flat surface] + CoCl₂(CO). No carbonyl was checked against measurements, and these methods may all bind CO far too strongly. The hybrids bind two CO to gaseous CoCl₂, NiCl₂ and CuCl 24 to 59% more weakly than r²SCAN+rVV10 does. In r²SCAN+rVV10 another spin of CoCl₂(CO) lies within 0.3 eV, which the other methods didn't calculate and may prefer. By a learned potential, the surface with 2 Cl and 1 CO on its Co atom is metastable by about 0.2 eV.", "r²SCAN+rVV10": 4.26, "rev-vdW-DF2": 3.61, "RPBE": 1.95}, {"member": "NH₃", "note": "[Co with 2 Cl and 1 NH₃] → [flat surface] + CoCl₂(NH₃). By a learned potential, the surface with 2 Cl and 1 NH₃ on its Co atom is metastable by about 0.5 eV.", "r²SCAN+rVV10": 3.38, "rev-vdW-DF2": 3.0, "RPBE": 1.43}, {"member": "PMe₃", "note": "[Co with 2 Cl and 1 PMe₃] → [flat surface] + CoCl₂(PMe₃). In r²SCAN+rVV10 another spin of CoCl₂(PMe₃) lies within 0.3 eV, which the other methods didn't calculate and may prefer. By a learned potential, the surface with 2 Cl and 1 PMe₃ on its Co atom is metastable by about 2.5 eV.", "r²SCAN+rVV10": 3.85, "rev-vdW-DF2": 3.39, "RPBE": 1.56}, {"member": "TMEDA", "note": "[Co with 2 Cl and 1 TMEDA] → [flat surface] + CoCl₂(TMEDA). With 2 Cl and 1 TMEDA, a ligand is mainly bonded to a terrace atom. By a learned potential, the surface with 2 Cl and 1 TMEDA on its Co atom is metastable by about 0.9 eV. Its own record lists a doubt.", "r²SCAN+rVV10": 3.51, "rev-vdW-DF2": 3.04, "RPBE": 0.75}], "agreement": {"margin": 0.03, "all methods but RPBE": {"on_each_member's_sign": {"agree": 4, "disagree": 0}, "on_each_pair's_order": {"agree": 6, "disagree": 0}}, "all methods": {"on_each_member's_sign": {"agree": 4, "disagree": 0}, "on_each_pair's_order": {"agree": 5, "disagree": 1}}, "rev-vdW-DF2 against r²SCAN+rVV10": {"on_each_member's_sign": {"agree": 4, "disagree": 0}, "on_each_pair's_order": {"agree": 6, "disagree": 0}, "mean_difference": -0.49, "mean_absolute_difference_as_percent_of_the_mean_size": 13.1, "mean_absolute_difference_in_changes_between_members_as_percent_of_their_mean_size": 27.5}, "RPBE against r²SCAN+rVV10": {"on_each_member's_sign": {"agree": 4, "disagree": 0}, "on_each_pair's_order": {"agree": 5, "disagree": 1}, "mean_difference": -2.33, "mean_absolute_difference_as_percent_of_the_mean_size": 62.1, "mean_absolute_difference_in_changes_between_members_as_percent_of_their_mean_size": 82.2}}}, {"quantity": "the energy of the whole removal from this site, in eV", "methods_and_checks": ["A model of a step in thermal atomic layer etching. Materials and reagents are varied systematically, so this pair needn't be a known or workable etch. Each value is the energy of its equation's right side less the left, so a large positive one is a very unfavourable step. What isn't in square brackets is a gas. Each gas is the one written molecule, though some would condense or form dimers, as those of Al and Ga do strongly. Plane-wave PAW DFT, with no zero-point terms. Learned potentials proposed the structures, r²SCAN+rVV10 converged them, and any other method is a single point on those. RPBE has no dispersion term, so can put a state that dispersion binds, as it does a large adsorbed molecule, far too high. This sort of step hasn't been checked against measurements on surfaces."], "members": [{"member": "CO", "note": "[surface] + 2 HCl + CO → [flat surface] + CoCl₂(CO) + H₂. No carbonyl was checked against measurements, and these methods may all bind CO far too strongly. The hybrids bind two CO to gaseous CoCl₂, NiCl₂ and CuCl 24 to 59% more weakly than r²SCAN+rVV10 does. In r²SCAN+rVV10 another spin of CoCl₂(CO) lies within 0.3 eV, which the other methods didn't calculate and may prefer.", "r²SCAN+rVV10": -0.73, "rev-vdW-DF2": -0.78, "RPBE": -0.75}, {"member": "NH₃", "note": "[surface] + 2 HCl + NH₃ → [flat surface] + CoCl₂(NH₃) + H₂.", "r²SCAN+rVV10": -1.18, "rev-vdW-DF2": -0.72, "RPBE": -0.84}, {"member": "PMe₃", "note": "[surface] + 2 HCl + PMe₃ → [flat surface] + CoCl₂(PMe₃) + H₂. In r²SCAN+rVV10 another spin of CoCl₂(PMe₃) lies within 0.3 eV, which the other methods didn't calculate and may prefer.", "r²SCAN+rVV10": -1.5, "rev-vdW-DF2": -1.04, "RPBE": -1.08}, {"member": "TMEDA", "note": "[surface] + 2 HCl + TMEDA → [flat surface] + CoCl₂(TMEDA) + H₂. Its own record lists a doubt.", "r²SCAN+rVV10": -2.32, "rev-vdW-DF2": -1.67, "RPBE": -1.35}], "agreement": {"margin": 0.03, "all methods but RPBE": {"on_each_member's_sign": {"agree": 4, "disagree": 0}, "on_each_pair's_order": {"agree": 5, "disagree": 1}}, "all methods": {"on_each_member's_sign": {"agree": 4, "disagree": 0}, "on_each_pair's_order": {"agree": 5, "disagree": 1}}, "rev-vdW-DF2 against r²SCAN+rVV10": {"on_each_member's_sign": {"agree": 4, "disagree": 0}, "on_each_pair's_order": {"agree": 5, "disagree": 1}, "mean_difference": 0.38, "mean_absolute_difference_as_percent_of_the_mean_size": 28.3, "mean_absolute_difference_in_changes_between_members_as_percent_of_their_mean_size": 41.3}, "RPBE against r²SCAN+rVV10": {"on_each_member's_sign": {"agree": 4, "disagree": 0}, "on_each_pair's_order": {"agree": 6, "disagree": 0}, "mean_difference": 0.427, "mean_absolute_difference_as_percent_of_the_mean_size": 30.5, "mean_absolute_difference_in_changes_between_members_as_percent_of_their_mean_size": 59.9}}}, {"quantity": "the energy of the whole removal from the bulk crystal, in eV", "methods_and_checks": ["A model of a step in thermal atomic layer etching. Materials and reagents are varied systematically, so this pair needn't be a known or workable etch. Each value is the energy of its equation's right side less the left, so a large positive one is a very unfavourable step. What isn't in square brackets is a gas. Each gas is the one written molecule, though some would condense or form dimers, as those of Al and Ga do strongly. Plane-wave PAW DFT, with no zero-point terms. Learned potentials proposed the structures, r²SCAN+rVV10 converged them, and any other method is a single point on those. RPBE has no dispersion term, so can put a state that dispersion binds, as it does a large adsorbed molecule, far too high. This sort of step hasn't been checked against measurements on surfaces."], "members": [{"member": "CO", "note": "[Co's share of the crystal] + 2 HCl + CO → CoCl₂(CO) + H₂. No carbonyl was checked against measurements, and these methods may all bind CO far too strongly. The hybrids bind two CO to gaseous CoCl₂, NiCl₂ and CuCl 24 to 59% more weakly than r²SCAN+rVV10 does. In r²SCAN+rVV10 another spin of CoCl₂(CO) lies within 0.3 eV, which the other methods didn't calculate and may prefer.", "r²SCAN+rVV10": 0.12, "rev-vdW-DF2": 0.3, "RPBE": 0.09}, {"member": "NH₃", "note": "[Co's share of the crystal] + 2 HCl + NH₃ → CoCl₂(NH₃) + H₂.", "r²SCAN+rVV10": -0.33, "rev-vdW-DF2": 0.36, "RPBE": 0.01}, {"member": "PMe₃", "note": "[Co's share of the crystal] + 2 HCl + PMe₃ → CoCl₂(PMe₃) + H₂. In r²SCAN+rVV10 another spin of CoCl₂(PMe₃) lies within 0.3 eV, which the other methods didn't calculate and may prefer.", "r²SCAN+rVV10": -0.65, "rev-vdW-DF2": 0.03, "RPBE": -0.23}, {"member": "TMEDA", "note": "[Co's share of the crystal] + 2 HCl + TMEDA → CoCl₂(TMEDA) + H₂. Its own record lists a doubt.", "r²SCAN+rVV10": -1.47, "rev-vdW-DF2": -0.6, "RPBE": -0.5}], "agreement": {"margin": 0.03, "all methods but RPBE": {"on_each_member's_sign": {"agree": 2, "disagree": 1, "too_close_to_tell": 1}, "on_each_pair's_order": {"agree": 5, "disagree": 1}}, "all methods": {"on_each_member's_sign": {"agree": 2, "disagree": 1, "too_close_to_tell": 1}, "on_each_pair's_order": {"agree": 5, "disagree": 1}}, "rev-vdW-DF2 against r²SCAN+rVV10": {"on_each_member's_sign": {"agree": 2, "disagree": 1, "too_close_to_tell": 1}, "on_each_pair's_order": {"agree": 5, "disagree": 1}, "mean_difference": 0.605, "mean_absolute_difference_as_percent_of_the_mean_size": 94.2, "mean_absolute_difference_in_changes_between_members_as_percent_of_their_mean_size": 40.9}, "RPBE against r²SCAN+rVV10": {"on_each_member's_sign": {"agree": 3, "disagree": 0, "too_close_to_tell": 1}, "on_each_pair's_order": {"agree": 6, "disagree": 0}, "mean_difference": 0.425, "mean_absolute_difference_as_percent_of_the_mean_size": 68.5, "mean_absolute_difference_in_changes_between_members_as_percent_of_their_mean_size": 60.5}}}]}